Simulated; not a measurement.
{"series": "Paramagnetic pairs with a vacancy of N in β-Si₃N₄, at the charge +1", "what_changes": "its partner (a small v is a vacancy)", "about": "These values are gathered from the members' own records, and the series may have further members that aren't given here. A pair of members is compared in the methods that have both. The methods disagree on it if two put it in opposite orders, each by more than any stated margin, and it's otherwise too close to tell if one is within that margin. Signs are counted likewise. A percentage is null where the mean size is within the margin. Agreement between methods doesn't show that they're right.", "quantities": [{"quantity": "the principal hyperfine coupling of ¹⁴N, for the shell and along the axis where it's largest in HSE06, in MHz", "methods_and_checks": ["These are calculated by DFT in VASP, in HSE06, a dielectric-dependent PBE0, r²SCAN and PBEsol, all at HSE06's static structure, with no spin–orbit coupling. Even in the hybrids, a small isotropic part can be off by tens of per cent or more for that reason, as each record's tests on radicals show. Each cell has one k-point. For the same spin density a coupling goes as 1/S. Against measured couplings, HSE06's median error in size was 7% for nuclei other than transition-metal guests' own, which passed our check, and 39% for those, which missed it: d³ and d⁵ ions were too small, and the d⁷ and d⁸ ions of Co, Ni and Cu too large."], "members": [{"member": "Al_Si, S = 1/2", "note": "on site 1 of N's 2 kinds (3 Si at a mean 1.73 Å in the crystal); never the lowest charge", "HSE06": 23.8, "DD-PBE0": 23.8, "r²SCAN": 25.5, "PBEsol": 21.8}, {"member": "B_Si, S = 1/2", "note": "on site 1 of N's 2 kinds (3 Si at a mean 1.73 Å in the crystal); never the lowest charge", "HSE06": 30.1, "DD-PBE0": 30.1, "r²SCAN": 32.1, "PBEsol": 27.4}, {"member": "C_N, S = 1/2", "note": "on site 2 of N's 2 kinds (3 Si at a mean 1.74 Å in the crystal) and site 2 of N's 2 kinds (3 Si at a mean 1.74 Å in the crystal); never the lowest charge", "HSE06": 9.57, "DD-PBE0": 9.56, "r²SCAN": 10.6, "PBEsol": 9.44}, {"member": "H_i, S = 1/2", "note": "on site 1 of N's 2 kinds (3 Si at a mean 1.73 Å in the crystal); never the lowest charge", "HSE06": 33.5, "DD-PBE0": 33.5, "r²SCAN": 35.8, "PBEsol": 30.8}, {"member": "O_N, S = 1/2", "note": "on site 1 of N's 2 kinds (3 Si at a mean 1.73 Å in the crystal) and site 2 of N's 2 kinds (3 Si at a mean 1.74 Å in the crystal); never the lowest charge", "HSE06": 41.2, "DD-PBE0": 41.2, "r²SCAN": 44.5, "PBEsol": 36.5}, {"member": "P_Si, S = 1/2", "note": "on site 2 of N's 2 kinds (3 Si at a mean 1.74 Å in the crystal); never the lowest charge", "HSE06": 20.5, "DD-PBE0": 20.5, "r²SCAN": 22.5, "PBEsol": 18.6}, {"member": "Si_N, S = 1/2", "note": "on site 1 of N's 2 kinds (3 Si at a mean 1.73 Å in the crystal) and site 2 of N's 2 kinds (3 Si at a mean 1.74 Å in the crystal)", "HSE06": 25.0, "DD-PBE0": 25.0, "r²SCAN": 26.6, "PBEsol": 24.2}, {"member": "v_Si, S = 1", "note": "on site 1 of N's 2 kinds (3 Si at a mean 1.73 Å in the crystal)", "HSE06": 56.7, "DD-PBE0": 56.6, "r²SCAN": 65.5, "PBEsol": 42.6}], "agreement": {"margin": 1.0, "all methods": {"on_each_member's_sign": {"agree": 8, "disagree": 0}, "on_each_pair's_order": {"agree": 28, "disagree": 0}}, "DD-PBE0 against HSE06": {"on_each_member's_sign": {"agree": 8, "disagree": 0}, "on_each_pair's_order": {"agree": 28, "disagree": 0}, "mean_difference": -0.0138, "mean_absolute_difference_as_percent_of_the_mean_size": 0.0, "mean_absolute_difference_in_changes_between_members_as_percent_of_their_mean_size": 0.2}, "r²SCAN against HSE06": {"on_each_member's_sign": {"agree": 8, "disagree": 0}, "on_each_pair's_order": {"agree": 28, "disagree": 0}, "mean_difference": 2.84, "mean_absolute_difference_as_percent_of_the_mean_size": 9.5, "mean_absolute_difference_in_changes_between_members_as_percent_of_their_mean_size": 13.8}, "PBEsol against HSE06": {"on_each_member's_sign": {"agree": 8, "disagree": 0}, "on_each_pair's_order": {"agree": 28, "disagree": 0}, "mean_difference": -3.63, "mean_absolute_difference_as_percent_of_the_mean_size": 12.1, "mean_absolute_difference_in_changes_between_members_as_percent_of_their_mean_size": 25.7}}}, {"quantity": "the principal hyperfine coupling of ²⁹Si, for the shell and along the axis where it's largest in HSE06, in MHz", "methods_and_checks": ["These are calculated by DFT in VASP, in HSE06, a dielectric-dependent PBE0, r²SCAN and PBEsol, all at HSE06's static structure, with no spin–orbit coupling. Even in the hybrids, a small isotropic part can be off by tens of per cent or more for that reason, as each record's tests on radicals show. Each cell has one k-point. For the same spin density a coupling goes as 1/S. Against measured couplings, HSE06's median error in size was 7% for nuclei other than transition-metal guests' own, which passed our check, and 39% for those, which missed it: d³ and d⁵ ions were too small, and the d⁷ and d⁸ ions of Co, Ni and Cu too large."], "members": [{"member": "Al_Si, S = 1/2", "note": "on site 1 of N's 2 kinds (3 Si at a mean 1.73 Å in the crystal); never the lowest charge", "HSE06": -183.0, "DD-PBE0": -182.0, "r²SCAN": -208.0, "PBEsol": -192.0}, {"member": "B_Si, S = 1/2", "note": "on site 1 of N's 2 kinds (3 Si at a mean 1.73 Å in the crystal); never the lowest charge", "HSE06": -263.0, "DD-PBE0": -262.0, "r²SCAN": -294.0, "PBEsol": -272.0}, {"member": "C_N, S = 1/2", "note": "on site 2 of N's 2 kinds (3 Si at a mean 1.74 Å in the crystal) and site 2 of N's 2 kinds (3 Si at a mean 1.74 Å in the crystal); never the lowest charge", "HSE06": 37.4, "DD-PBE0": 37.4, "r²SCAN": 37.8, "PBEsol": 29.7}, {"member": "H_i, S = 1/2", "note": "on site 1 of N's 2 kinds (3 Si at a mean 1.73 Å in the crystal); never the lowest charge", "HSE06": -380.0, "DD-PBE0": -379.0, "r²SCAN": -412.0, "PBEsol": -374.0}, {"member": "O_N, S = 1/2", "note": "on site 1 of N's 2 kinds (3 Si at a mean 1.73 Å in the crystal) and site 2 of N's 2 kinds (3 Si at a mean 1.74 Å in the crystal); never the lowest charge", "HSE06": -322.0, "DD-PBE0": -323.0, "r²SCAN": -338.0, "PBEsol": -309.0}, {"member": "P_Si, S = 1/2", "note": "on site 2 of N's 2 kinds (3 Si at a mean 1.74 Å in the crystal); never the lowest charge", "HSE06": -279.0, "DD-PBE0": -280.0, "r²SCAN": -297.0, "PBEsol": -267.0}, {"member": "Si_N, S = 1/2", "note": "on site 1 of N's 2 kinds (3 Si at a mean 1.73 Å in the crystal) and site 2 of N's 2 kinds (3 Si at a mean 1.74 Å in the crystal)", "HSE06": -506.0, "DD-PBE0": -507.0, "r²SCAN": -518.0, "PBEsol": -463.0}, {"member": "v_Si, S = 1", "note": "on site 1 of N's 2 kinds (3 Si at a mean 1.73 Å in the crystal)", "HSE06": 15.9, "DD-PBE0": 15.8, "r²SCAN": 15.6, "PBEsol": 11.8}], "agreement": {"margin": 1.0, "all methods": {"on_each_member's_sign": {"agree": 8, "disagree": 0}, "on_each_pair's_order": {"agree": 27, "disagree": 1}}, "DD-PBE0 against HSE06": {"on_each_member's_sign": {"agree": 8, "disagree": 0}, "on_each_pair's_order": {"agree": 28, "disagree": 0}, "mean_difference": -0.0125, "mean_absolute_difference_as_percent_of_the_mean_size": 0.3, "mean_absolute_difference_in_changes_between_members_as_percent_of_their_mean_size": 0.5}, "r²SCAN against HSE06": {"on_each_member's_sign": {"agree": 8, "disagree": 0}, "on_each_pair's_order": {"agree": 28, "disagree": 0}, "mean_difference": -16.7, "mean_absolute_difference_as_percent_of_the_mean_size": 6.8, "mean_absolute_difference_in_changes_between_members_as_percent_of_their_mean_size": 6.8}, "PBEsol against HSE06": {"on_each_member's_sign": {"agree": 8, "disagree": 0}, "on_each_pair's_order": {"agree": 27, "disagree": 1}, "mean_difference": 5.53, "mean_absolute_difference_as_percent_of_the_mean_size": 5.2, "mean_absolute_difference_in_changes_between_members_as_percent_of_their_mean_size": 8.7}}}]}